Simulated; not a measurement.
{"series": "Paramagnetic pairs with La on a site of Al in α-Al₂O₃, at the charge +2", "what_changes": "its partner (a small v is a vacancy)", "about": "These values are gathered from the members' own records, and the series may have further members that aren't given here. A pair of members is compared in the methods that have both. The methods disagree on it if two put it in opposite orders, each by more than any stated margin, and it's otherwise too close to tell if one is within that margin. Signs are counted likewise. A percentage is null where the mean size is within the margin. Agreement between methods doesn't show that they're right.", "quantities": [{"quantity": "the principal hyperfine coupling of ²⁷Al, for the shell and along the axis where it's largest in HSE06, in MHz", "methods_and_checks": ["These are calculated by DFT in VASP, in HSE06, a dielectric-dependent PBE0, r²SCAN and PBEsol, all at HSE06's static structure, with no spin–orbit coupling. Even in the hybrids, a small isotropic part can be off by tens of per cent or more for that reason, as each record's tests on radicals show. Each cell has one k-point. For the same spin density a coupling goes as 1/S. Against measured couplings, HSE06's median error in size was 7% for nuclei other than transition-metal guests' own, which passed our check, and 39% for those, which missed it: d³ and d⁵ ions were too small, and the d⁷ and d⁸ ions of Co, Ni and Cu too large."], "members": [{"member": "C_Al, S = 1/2", "HSE06": -27.9, "DD-PBE0": -30.6, "r²SCAN": -22.4, "PBEsol": -18.8}, {"member": "Ga_Al, S = 1", "HSE06": -10.4, "DD-PBE0": -11.5, "r²SCAN": -8.2, "PBEsol": -6.34}, {"member": "Ge_Al, S = 1/2", "HSE06": -20.8, "DD-PBE0": -22.9, "r²SCAN": -16.3, "PBEsol": -13.0}, {"member": "Hf_Al, S = 1/2", "HSE06": -20.6, "DD-PBE0": -22.8, "r²SCAN": -16.2, "PBEsol": -12.9}, {"member": "O_i, S = 1", "HSE06": -10.6, "DD-PBE0": -11.6, "r²SCAN": -8.65, "PBEsol": -6.95}, {"member": "Y_Al, S = 1", "HSE06": -9.35, "DD-PBE0": -10.2, "r²SCAN": -7.58, "PBEsol": -5.91}, {"member": "Zr_Al, S = 1/2", "note": "a small coupling of Zr is rough", "HSE06": -20.6, "DD-PBE0": -22.7, "r²SCAN": -16.1, "PBEsol": -12.9}], "agreement": {"margin": 1.0, "all methods": {"on_each_member's_sign": {"agree": 7, "disagree": 0}, "on_each_pair's_order": {"agree": 16, "disagree": 0, "too_close_to_tell": 5}}, "DD-PBE0 against HSE06": {"on_each_member's_sign": {"agree": 7, "disagree": 0}, "on_each_pair's_order": {"agree": 17, "disagree": 0, "too_close_to_tell": 4}, "mean_difference": -1.72, "mean_absolute_difference_as_percent_of_the_mean_size": 10.0, "mean_absolute_difference_in_changes_between_members_as_percent_of_their_mean_size": 10.4}, "r²SCAN against HSE06": {"on_each_member's_sign": {"agree": 7, "disagree": 0}, "on_each_pair's_order": {"agree": 16, "disagree": 0, "too_close_to_tell": 5}, "mean_difference": 3.55, "mean_absolute_difference_as_percent_of_the_mean_size": 20.6, "mean_absolute_difference_in_changes_between_members_as_percent_of_their_mean_size": 21.5}, "PBEsol against HSE06": {"on_each_member's_sign": {"agree": 7, "disagree": 0}, "on_each_pair's_order": {"agree": 16, "disagree": 0, "too_close_to_tell": 5}, "mean_difference": 6.21, "mean_absolute_difference_as_percent_of_the_mean_size": 36.1, "mean_absolute_difference_in_changes_between_members_as_percent_of_their_mean_size": 33.5}}}, {"quantity": "the principal hyperfine coupling of ¹⁷O, for the shell and along the axis where it's largest in HSE06, in MHz", "methods_and_checks": ["These are calculated by DFT in VASP, in HSE06, a dielectric-dependent PBE0, r²SCAN and PBEsol, all at HSE06's static structure, with no spin–orbit coupling. Even in the hybrids, a small isotropic part can be off by tens of per cent or more for that reason, as each record's tests on radicals show. Each cell has one k-point. For the same spin density a coupling goes as 1/S. Against measured couplings, HSE06's median error in size was 7% for nuclei other than transition-metal guests' own, which passed our check, and 39% for those, which missed it: d³ and d⁵ ions were too small, and the d⁷ and d⁸ ions of Co, Ni and Cu too large."], "members": [{"member": "C_Al, S = 1/2", "HSE06": -266.0, "DD-PBE0": -281.0, "r²SCAN": -268.0, "PBEsol": -201.0}, {"member": "Ga_Al, S = 1", "HSE06": -126.0, "DD-PBE0": -135.0, "r²SCAN": -127.0, "PBEsol": -86.3}, {"member": "Ge_Al, S = 1/2", "HSE06": -235.0, "DD-PBE0": -252.0, "r²SCAN": -233.0, "PBEsol": -164.0}, {"member": "Hf_Al, S = 1/2", "HSE06": -232.0, "DD-PBE0": -248.0, "r²SCAN": -229.0, "PBEsol": -162.0}, {"member": "O_i, S = 1", "HSE06": -123.0, "DD-PBE0": -131.0, "r²SCAN": -124.0, "PBEsol": -87.1}, {"member": "Y_Al, S = 1", "HSE06": -124.0, "DD-PBE0": -133.0, "r²SCAN": -126.0, "PBEsol": -87.1}, {"member": "Zr_Al, S = 1/2", "note": "a small coupling of Zr is rough", "HSE06": -232.0, "DD-PBE0": -248.0, "r²SCAN": -228.0, "PBEsol": -161.0}], "agreement": {"margin": 1.0, "all methods": {"on_each_member's_sign": {"agree": 7, "disagree": 0}, "on_each_pair's_order": {"agree": 17, "disagree": 0, "too_close_to_tell": 4}}, "DD-PBE0 against HSE06": {"on_each_member's_sign": {"agree": 7, "disagree": 0}, "on_each_pair's_order": {"agree": 19, "disagree": 0, "too_close_to_tell": 2}, "mean_difference": -12.9, "mean_absolute_difference_as_percent_of_the_mean_size": 6.7, "mean_absolute_difference_in_changes_between_members_as_percent_of_their_mean_size": 6.3}, "r²SCAN against HSE06": {"on_each_member's_sign": {"agree": 7, "disagree": 0}, "on_each_pair's_order": {"agree": 18, "disagree": 0, "too_close_to_tell": 3}, "mean_difference": 0.429, "mean_absolute_difference_as_percent_of_the_mean_size": 1.1, "mean_absolute_difference_in_changes_between_members_as_percent_of_their_mean_size": 4.1}, "PBEsol against HSE06": {"on_each_member's_sign": {"agree": 7, "disagree": 0}, "on_each_pair's_order": {"agree": 17, "disagree": 0, "too_close_to_tell": 4}, "mean_difference": 55.6, "mean_absolute_difference_as_percent_of_the_mean_size": 29.1, "mean_absolute_difference_in_changes_between_members_as_percent_of_their_mean_size": 26.9}}}]}